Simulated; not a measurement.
{"material": "P6₃/mmc MoSe₂(0001) on C2/c Ta₂O₅(100)", "family": "junctions of semiconductors and insulators", "design": {"substrate": "Ta2O5", "film": "MoSe2", "fit": 1}, "method": "One abrupt interface between two stoichiometric slabs in vacuum, at 0 K, with the film strained to the substrate. Indices are on the axes of each space group's standard setting. Each crystal was relaxed beforehand in r²SCAN+rVV10 in VASP. The learned potential PET-MAD ranked its faces and endings, and with D3 chose the arrangement, and but for magnetic metals and some other magnets set the film's thinning and inner displacements and each slab's far face, which DFT holds as they are. r²SCAN+rVV10 in our DFT code (PAW, 480 eV, dipole correction) relaxed up to 6 Å on each side of the interface, and the same atoms of each slab alone, for up to three pairs of endings. The values are those of the pair with the highest work of separation less the cost of its two cuts, which is the potential's less what the bare slabs gain in DFT. Band edges are those of the unstrained bulk crystals in HSE06, plus any spin–orbit shift from r²SCAN in VASP, lined up by the atoms' potentials in each slab's middle, and followed to the interface along any field there.", "check_against_measurements": {"summary": "The valence offsets were compared with published measurements on 103 pairs, whatever face was measured, and the conduction offsets on 40, many of them derived from measured gaps. They were 0.91 and 0.93 eV off (root mean square). Half of the valence offsets were within 0.38 eV, but 19 missed by over 1 eV, and the worst by 3.9 eV. Sorted afterwards, those with a face that is said to be made neutral by a partly filled plane, or with a warning of a field, did no better than predicting no change, and those with a gap of over 6 eV were about 1.2 eV off. The work and the dipole are unchecked. About a fifth of the library was added after this comparison: most of its magnets, ordered alloys and semimetals, every crystal of over 24 atoms, and those with Pr, Nd or a noble gas.", "properties": {"valence offset": {"bar": "missed, with a mean error in a change of 0.92 eV, against a bar of 0.35 and 1.76 for predicting no change", "least_change_taken_as_resolved": "0.95 eV"}, "conduction offset": {"bar": "missed, with a mean error in a change of 0.70 eV, against a bar of 0.35 and 1.42 for predicting no change", "least_change_taken_as_resolved": "0.95 eV"}}}, "known_limit": "Our DFT code often warns that a k-mesh, which is shifted off Γ, lacks the crystal's symmetry. For 107 bulk crystals with that warning, the HSE06 gaps were within 0.1 eV of VASP's. Its effect on the slabs is untested.", "warnings": ["This is the B form of Ta₂O₅, which is made under pressure, and not the form of usual films.", "Nothing tests how far the two crystals would react in time, or whether this interface could be grown. Other faces, endings or oxygen contents can give very different values."], "caution": "Some of these results are doubtful; see the notes after them.", "substrate": {"formula": "Ta2O5", "space_group": "C2/c", "lattice_lengths_A": [12.798, 4.838, 5.511], "face": "(100)", "cells_in_the_ending": 1, "outer_planes_before_relaxing": "O₂, Ta₂ at 0.8 Å, O₂ at 1.2 Å, O₂ at 2.5 Å", "on_the_relaxed_bare_face": "each element's outermost atom lies at a depth of 0.0 Å for O and 0.8 Å for Ta", "hse06_gap_eV": 4.69, "r2scan_rvv10_gap_without_spin_orbit_coupling_eV": 3.68, "spin_orbit_coupling_included": true, "bare_ionisation_energy_eV": 8.86, "bare_electron_affinity_eV": 4.18}, "film": {"formula": "MoSe2", "space_group": "P6_3/mmc", "lattice_lengths_A": [3.31, 3.31, 13.126], "face": "(0001)", "cells_in_the_ending": 1, "outer_planes_before_relaxing": "Se, Mo at 1.7 Å", "on_the_relaxed_bare_face": "each element's outermost atom lies at a depth of 0.0 Å for Se and 1.7 Å for Mo", "note": "The lattice lengths are the unstrained crystal's, and the bare levels the strained film's.", "hse06_gap_eV": 1.4, "r2scan_rvv10_gap_without_spin_orbit_coupling_eV": 1.0, "spin_orbit_coupling_included": true, "bare_ionisation_energy_eV": 5.25, "bare_electron_affinity_eV": 3.85}, "fit": "6 cells of MoSe₂(0001) on 2 of Ta₂O₅(100), with [1-100] along [001], in 53.3 Å² and 156 atoms; the film is strained by −2.6% and −3.9% in the plane and +1.9% along its normal", "values": {"valence_offset_eV": 3.47, "conduction_offset_eV": 0.19, "work_of_separation_J_per_m2": 0.4, "shortest_distance_across_A": 3.04, "interface_dipole_eV": -0.14, "alignment": "staggered (type II), with the lower conduction edge in Ta₂O₅ and the higher valence edge in MoSe₂"}, "standard_errors": {}, "definitions": {"valence_offset_eV": "The film's valence edge less the substrate's.", "conduction_offset_eV": "The film's conduction edge less the substrate's.", "work_of_separation_J_per_m2": "The energy to part the interface into two relaxed slabs, with the film still strained.", "shortest_distance_across_A": "The shortest distance between an atom of the substrate and one of the film.", "interface_dipole_eV": "How far joining raises the film's levels against the substrate's, from where a common vacuum level puts them."}, "search": ["the learned potential PET-MAD, with D3's dispersion, relaxed 32 placings, and has a work of separation of 0.49 J/m² for this one", "Ta₂O₅ ends, before relaxing and in one cell of its face, in O₂, Ta₂ at 0.8 Å, O₂ at 1.2 Å, O₂ at 2.5 Å", "MoSe₂ ends, before relaxing and in one cell of its face, in Se, Mo at 1.7 Å"], "other_endings": [], "bonding": "shortest distance across 3.04 Å (Se–O, the film's atom first); contacts within 1.17 times their covalent radii and 0.7 Å of both atoms' shortest: none", "structure": {"cell_A": [[0.0, 5.511, 0.0], [-9.676, 0.0, 0.0], [0.0, 0.0, 57.6]], "symbols": "O O Ta Ta O O O O O O Ta Ta O O O O Ta Ta O O O O O O Ta Ta O O O O Ta Ta O O O O O O Ta Ta O O O O Ta Ta O O O O O O Ta Ta O O O O Ta Ta O O O O O O Ta Ta O O O O Ta Ta O O O O O O Ta Ta O O Se Mo Se Se Mo Se Se Mo Se Se Mo Se Se Mo Se Se Mo Se Se Mo Se Se Mo Se Se Mo Se Se Mo Se Se Mo Se Se Mo Se Se Mo Se Se Mo Se Se Mo Se Se Mo Se Se Mo Se Se Mo Se Se Mo Se Se Mo Se Se Mo Se Se Mo Se Se Mo Se Se Mo Se", "substrate_atoms": 84, "positions_from_the_learned_potential_A": [[-4.7, 5.14, 6.98], [-0.15, 2.39, 6.98], [-3.76, 3.65, 7.79], [-1.08, 0.89, 7.79], [-2.57, 2.12, 7.79], [-2.28, 4.88, 7.79], [-0.5, 0.99, 9.58], [-4.35, 3.74, 9.58], [-2.14, 2.86, 10.92], [-2.7, 0.11, 10.92], [-1.19, 1.34, 11.32], [-3.64, 4.09, 11.32], [-0.35, 5.05, 12.13], [-4.49, 2.29, 12.13], [-2.07, 1.22, 13.23], [-2.77, 3.98, 13.23], [-1.23, 4.94, 14.05], [-3.61, 2.19, 14.05], [-0.27, 3.41, 14.44], [-4.56, 0.66, 14.44], [-2.88, 2.55, 15.78], [-1.96, 5.3, 15.78], [-4.56, 4.44, 17.13], [-0.27, 1.68, 17.13], [-3.61, 2.91, 17.51], [-1.23, 0.15, 17.51], [-2.77, 1.12, 18.33], [-2.07, 3.88, 18.33], [-4.49, 2.8, 19.44], [-0.35, 0.05, 19.44], [-3.64, 0.99, 20.23], [-1.2, 3.75, 20.23], [-2.7, 4.98, 20.65], [-2.14, 2.22, 20.65], [-0.48, 4.12, 21.98], [-4.36, 1.36, 21.97], [-2.27, 0.24, 23.74], [-2.57, 2.99, 23.73], [-1.09, 4.21, 23.75], [-3.76, 1.45, 23.74], [-0.17, 2.71, 24.59], [-4.67, 5.45, 24.57], [-9.54, 5.14, 6.98], [-4.99, 2.39, 6.98], [-8.6, 3.65, 7.79], [-5.92, 0.89, 7.79], [-7.41, 2.12, 7.79], [-7.12, 4.88, 7.79], [-5.33, 0.99, 9.58], [-9.18, 3.74, 9.58], [-6.98, 2.86, 10.92], [-7.54, 0.11, 10.92], [-6.03, 1.34, 11.32], [-8.48, 4.09, 11.32], [-5.19, 5.05, 12.13], [-9.33, 2.29, 12.13], [-6.91, 1.22, 13.23], [-7.6, 3.98, 13.23], [-6.07, 4.94, 14.05], [-8.44, 2.19, 14.05], [-5.11, 3.41, 14.44], [-9.4, 0.66, 14.44], [-7.72, 2.55, 15.78], [-6.8, 5.3, 15.78], [-9.4, 4.44, 17.13], [-5.11, 1.68, 17.13], [-8.44, 2.91, 17.51], [-6.07, 0.15, 17.51], [-7.6, 1.12, 18.33], [-6.91, 3.88, 18.33], [-9.33, 2.8, 19.44], [-5.18, 0.04, 19.44], [-8.48, 0.99, 20.24], [-6.04, 3.75, 20.24], [-7.54, 4.98, 20.65], [-6.98, 2.23, 20.65], [-5.35, 4.12, 21.99], [-9.17, 1.36, 21.99], [-7.1, 0.24, 23.77], [-7.42, 3.0, 23.77], [-5.92, 4.21, 23.78], [-8.59, 1.46, 23.78], [-4.99, 2.7, 24.57], [-9.54, 5.47, 24.58], [-7.78, 5.02, 50.62], [-6.17, 0.42, 48.93], [-7.78, 5.02, 47.24], [-6.17, 0.44, 43.94], [-7.78, 5.04, 42.25], [-6.17, 0.44, 40.56], [-7.78, 5.03, 37.26], [-6.17, 0.43, 35.56], [-7.78, 5.03, 33.87], [-6.15, 4.16, 30.67], [-7.76, 3.24, 28.99], [-6.15, 4.16, 27.29], [-1.33, 5.02, 50.62], [-9.39, 0.42, 48.93], [-1.33, 5.02, 47.24], [-9.39, 0.44, 43.94], [-1.33, 5.04, 42.25], [-9.39, 0.44, 40.56], [-1.33, 5.03, 37.26], [-9.39, 0.43, 35.56], [-1.33, 5.03, 33.87], [-9.37, 4.16, 30.66], [-1.31, 3.24, 28.99], [-9.37, 4.16, 27.32], [-9.39, 2.26, 50.62], [-7.78, 3.17, 48.93], [-9.39, 2.26, 47.24], [-7.78, 3.2, 43.94], [-9.39, 2.28, 42.25], [-7.78, 3.19, 40.56], [-9.39, 2.27, 37.26], [-7.78, 3.19, 35.56], [-9.39, 2.27, 33.87], [-7.76, 1.4, 30.67], [-9.37, 0.49, 28.98], [-7.76, 1.4, 27.28], [-4.55, 5.02, 50.62], [-2.94, 0.42, 48.93], [-4.56, 5.02, 47.24], [-2.94, 0.44, 43.94], [-4.56, 5.04, 42.25], [-2.94, 0.44, 40.56], [-4.56, 5.03, 37.26], [-2.94, 0.43, 35.56], [-4.56, 5.03, 33.87], [-2.92, 4.15, 30.68], [-4.53, 3.25, 28.98], [-2.92, 4.16, 27.28], [-2.94, 2.26, 50.62], [-1.33, 3.17, 48.93], [-2.94, 2.26, 47.24], [-1.33, 3.2, 43.94], [-2.94, 2.28, 42.25], [-1.33, 3.19, 40.56], [-2.94, 2.27, 37.26], [-1.33, 3.19, 35.56], [-2.94, 2.27, 33.87], [-1.31, 1.4, 30.68], [-2.91, 0.48, 28.99], [-1.31, 1.4, 27.29], [-6.17, 2.26, 50.62], [-4.56, 3.17, 48.93], [-6.17, 2.26, 47.24], [-4.56, 3.2, 43.94], [-6.17, 2.28, 42.25], [-4.56, 3.19, 40.56], [-6.17, 2.27, 37.26], [-4.56, 3.19, 35.56], [-6.17, 2.27, 33.87], [-4.54, 1.4, 30.66], [-6.15, 0.49, 28.98], [-4.52, 1.4, 27.32]], "relaxed_positions_A": [[-4.7, 5.14, 6.98], [-0.15, 2.39, 6.98], [-3.76, 3.65, 7.79], [-1.08, 0.89, 7.79], [-2.57, 2.12, 7.79], [-2.28, 4.88, 7.79], [-0.5, 0.99, 9.58], [-4.35, 3.74, 9.58], [-2.14, 2.86, 10.92], [-2.7, 0.11, 10.92], [-1.19, 1.34, 11.32], [-3.64, 4.09, 11.32], [-0.35, 5.05, 12.13], [-4.49, 2.29, 12.13], [-2.07, 1.22, 13.23], [-2.77, 3.98, 13.23], [-1.23, 4.94, 14.05], [-3.61, 2.19, 14.05], [-0.27, 3.41, 14.44], [-4.56, 0.66, 14.44], [-2.88, 2.55, 15.78], [-1.96, 5.3, 15.78], [-4.56, 4.44, 17.13], [-0.27, 1.68, 17.13], [-3.61, 2.91, 17.51], [-1.23, 0.15, 17.51], [-2.77, 1.12, 18.33], [-2.07, 3.88, 18.33], [-4.49, 2.81, 19.44], [-0.35, 0.06, 19.44], [-3.64, 1.01, 20.24], [-1.19, 3.77, 20.24], [-2.7, 4.99, 20.64], [-2.14, 2.24, 20.64], [-0.47, 4.13, 21.97], [-4.37, 1.36, 21.96], [-2.26, 0.25, 23.71], [-2.58, 3.01, 23.67], [-1.09, 4.23, 23.75], [-3.75, 1.47, 23.74], [-0.2, 2.7, 24.56], [-4.64, 5.44, 24.55], [-9.54, 5.14, 6.98], [-4.99, 2.39, 6.98], [-8.6, 3.65, 7.79], [-5.92, 0.89, 7.79], [-7.41, 2.12, 7.79], [-7.12, 4.88, 7.79], [-5.33, 0.99, 9.58], [-9.18, 3.74, 9.58], [-6.98, 2.86, 10.92], [-7.54, 0.11, 10.92], [-6.03, 1.34, 11.32], [-8.48, 4.09, 11.32], [-5.19, 5.05, 12.13], [-9.33, 2.29, 12.13], [-6.91, 1.22, 13.23], [-7.6, 3.98, 13.23], [-6.07, 4.94, 14.05], [-8.44, 2.19, 14.05], [-5.11, 3.41, 14.44], [-9.4, 0.66, 14.44], [-7.72, 2.55, 15.78], [-6.8, 5.3, 15.78], [-9.4, 4.44, 17.13], [-5.11, 1.68, 17.13], [-8.44, 2.91, 17.51], [-6.07, 0.15, 17.51], [-7.6, 1.12, 18.33], [-6.91, 3.88, 18.33], [-9.33, 2.81, 19.44], [-5.19, 0.05, 19.44], [-8.48, 1.02, 20.26], [-6.03, 3.77, 20.26], [-7.54, 5.0, 20.64], [-6.98, 2.24, 20.64], [-5.36, 4.12, 22.0], [-9.16, 1.37, 22.0], [-7.1, 0.25, 23.75], [-7.43, 3.01, 23.8], [-5.92, 4.23, 23.8], [-8.59, 1.47, 23.81], [-4.99, 2.69, 24.55], [-9.52, 5.46, 24.56], [-7.76, 5.02, 50.8], [-6.15, 0.42, 49.11], [-7.76, 5.02, 47.43], [-6.15, 0.44, 44.13], [-7.76, 5.04, 42.43], [-6.15, 0.44, 40.74], [-7.76, 5.03, 37.44], [-6.15, 0.44, 35.75], [-7.76, 5.03, 34.05], [-6.14, 4.15, 30.65], [-7.76, 3.22, 28.97], [-6.15, 4.14, 27.26], [-1.31, 5.02, 50.8], [-9.37, 0.42, 49.11], [-1.31, 5.02, 47.43], [-9.37, 0.44, 44.13], [-1.31, 5.04, 42.43], [-9.37, 0.44, 40.74], [-1.31, 5.03, 37.44], [-9.37, 0.44, 35.75], [-1.31, 5.03, 34.05], [-9.36, 4.14, 30.67], [-1.31, 3.22, 28.98], [-9.37, 4.14, 27.3], [-9.37, 2.27, 50.8], [-7.76, 3.18, 49.11], [-9.37, 2.27, 47.43], [-7.76, 3.2, 44.13], [-9.37, 2.29, 42.43], [-7.76, 3.2, 40.74], [-9.37, 2.28, 37.44], [-7.76, 3.19, 35.75], [-9.37, 2.28, 34.05], [-7.75, 1.39, 30.66], [-9.37, 0.48, 28.97], [-7.77, 1.39, 27.26], [-4.53, 5.02, 50.8], [-2.92, 0.42, 49.11], [-4.53, 5.02, 47.43], [-2.92, 0.44, 44.13], [-4.53, 5.04, 42.43], [-2.92, 0.44, 40.74], [-4.53, 5.03, 37.44], [-2.92, 0.44, 35.75], [-4.53, 5.03, 34.05], [-2.92, 4.13, 30.67], [-4.53, 3.23, 28.96], [-2.9, 4.14, 27.27], [-2.92, 2.27, 50.8], [-1.31, 3.18, 49.11], [-2.92, 2.27, 47.43], [-1.31, 3.2, 44.13], [-2.92, 2.29, 42.43], [-1.31, 3.2, 40.74], [-2.92, 2.28, 37.44], [-1.31, 3.19, 35.75], [-2.92, 2.28, 34.05], [-1.3, 1.38, 30.68], [-2.91, 0.47, 28.99], [-1.31, 1.38, 27.28], [-6.14, 2.27, 50.8], [-4.53, 3.18, 49.11], [-6.14, 2.27, 47.43], [-4.53, 3.2, 44.13], [-6.15, 2.29, 42.43], [-4.53, 3.2, 40.74], [-6.15, 2.28, 37.44], [-4.53, 3.19, 35.75], [-6.15, 2.28, 34.05], [-4.54, 1.39, 30.66], [-6.15, 0.47, 28.96], [-4.51, 1.39, 27.3]], "largest_force_eV_per_A": 0.072}, "notes_on_the_results": {"warnings": ["The joined cell has rearranged, moving an atom of Se in MoSe₂ by 1.8 Å, and another search could end elsewhere.", "Alone, the slab of MoSe₂ has rearranged, moving an atom of Se by 1.8 Å, much as in the joined cell. Its bare levels are that slab's, and the work is measured against it."]}, "run_times": ["structure search with the learned potential PET-MAD and D3 (156 atoms): 234 s on 16 vCPUs (Intel Xeon).", "r²SCAN+rVV10 potentials and edges of a bulk crystal in our DFT code, 2 runs (6 to 14 atoms): 5 to 9 s each on 16 vCPUs (AMD EPYC, Intel Xeon).", "HSE06 band edges of a bulk crystal in our DFT code, 2 runs (6 to 14 atoms): 9 to 10 s each on 16 vCPUs (AMD EPYC).", "r²SCAN+rVV10 relaxation of a slab in our DFT code, 3 runs (72 to 156 atoms): 44 to 763 s each on 16 vCPUs (AMD EPYC).", "r²SCAN+rVV10 single point of a slab in our DFT code, 3 runs (72 to 156 atoms): 22 to 193 s each on 16 vCPUs (AMD EPYC)."]}